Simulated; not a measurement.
{"material": "amorphous Si₄₉Ta₃₃Mg₁₃Ti₅ oxide", "family": "silicate, aluminate and oxynitride glasses", "design": {"Al": 0, "Mg": 13, "Sr": 0, "La": 0, "Y": 0, "Sc": 0, "Ta": 33, "Ti": 5, "nitrogen": 0}, "nominal_atomic_percent": {"Si": 16.14, "Ta": 10.87, "Mg": 4.28, "Ti": 1.65, "O": 67.05}, "method": "One small cell of this glass, which a learned potential quenched from the melt. r²SCAN in the DFT code relaxed the atoms without spin, in a cell whose volume the potential had set, and HSE06 was run on the result. A gap lies between a cell's highest filled and lowest empty levels at Γ, so tail and defect states count. The formation energy is from the elements' crystals and O₂ and N₂ molecules, with no correction. The quench is many orders of magnitude faster than any real melt's, and the glass has no hydrogen or pores, so a deposited film may be denser or lighter. This composition may crystallise or unmix when it is really melted.", "check_against_measurements": "None of these values has been checked against measurements.", "atoms_in_the_cell": {"Mg": 3, "O": 53, "Si": 13, "Ta": 8, "Ti": 2}, "shows_crystalline_order": false, "formation_energy_ev_per_atom": -2.911, "r2scan_gap_ev": 2.929, "hse06_gap_ev": 4.257, "relaxation": {"converged": true, "steps": 13, "energy_change_ev": -0.296, "largest_force_left_ev_per_angstrom": 0.032}, "structure_from_the_learned_potential": {"cubic_cell_side_angstrom": 10.535, "positions_angstrom": {"Mg": [[6.883, 3.984, 7.528], [5.872, 2.713, 2.639], [2.798, 8.004, 7.738]], "O": [[4.059, 1.092, 5.202], [7.385, 3.727, 9.488], [3.321, 0.401, 2.741], [1.778, 10.107, 0.736], [0.567, 7.151, 4.229], [6.18, 2.327, 6.92], [1.089, 3.22, 1.946], [5.354, 7.348, 2.139], [5.651, 10.355, 8.587], [8.851, 7.244, 6.137], [3.811, 1.787, 8.059], [1.258, 5.417, 0.152], [9.291, 8.502, 1.117], [1.812, 9.307, 8.708], [2.509, 8.423, 2.595], [5.652, 4.509, 3.987], [0.901, 4.495, 4.999], [4.331, 9.428, 0.799], [8.263, 4.938, 4.864], [6.15, 5.32, 6.42], [6.702, 6.907, 4.297], [0.117, 5.642, 6.872], [9.502, 2.371, 4.031], [1.725, 1.417, 9.49], [2.547, 5.913, 8.399], [1.71, 3.367, 7.682], [4.234, 9.337, 6.87], [8.866, 8.235, 8.681], [5.784, 1.529, 0.924], [6.68, 8.861, 0.06], [4.248, 7.88, 4.453], [6.45, 6.107, 10.35], [8.014, 5.831, 8.267], [8.989, 5.564, 0.25], [10.203, 10.455, 9.772], [7.39, 3.466, 1.721], [1.698, 1.905, 4.28], [3.941, 2.889, 3.364], [3.122, 3.727, 9.799], [3.451, 4.245, 5.687], [10.094, 4.996, 2.911], [6.656, 8.041, 7.401], [6.502, 10.411, 5.991], [6.19, 9.395, 3.54], [8.612, 10.34, 4.231], [9.701, 3.035, 0.137], [4.582, 7.93, 8.974], [6.935, 1.414, 3.761], [3.729, 6.188, 0.235], [8.763, 1.102, 1.812], [7.659, 0.565, 10.049], [2.459, 6.855, 6.012], [3.164, 5.495, 3.437]], "Si": [[2.684, 5.297, 9.921], [4.024, 4.327, 4.197], [6.986, 10.408, 4.485], [3.189, 1.487, 3.907], [1.299, 10.397, 9.734], [5.633, 7.885, 3.633], [8.604, 1.224, 3.391], [2.97, 9.724, 1.716], [8.1, 7.334, 7.562], [6.691, 5.431, 4.949], [5.376, 8.857, 7.889], [2.596, 2.546, 8.783], [7.749, 5.312, 9.812]], "Ta": [[7.981, 2.324, 0.437], [9.897, 5.936, 5.131], [10.418, 4.552, 1.1], [2.511, 7.171, 4.051], [8.741, 9.335, 10.232], [5.196, 7.408, 0.283], [5.024, 0.937, 6.835], [1.925, 4.99, 6.715]], "Ti": [[0.542, 3.212, 3.663], [5.828, 0.019, 10.491]]}}, "structure_relaxed_by_dft": {"cubic_cell_side_angstrom": 10.535, "positions_angstrom": {"Mg": [[6.806, 4.028, 7.557], [5.829, 2.668, 2.602], [2.819, 8.058, 7.756]], "O": [[4.063, 1.136, 5.21], [7.377, 3.734, 9.507], [3.424, 0.389, 2.746], [1.792, 10.147, 0.798], [0.591, 7.162, 4.248], [6.131, 2.341, 6.986], [1.006, 3.256, 1.999], [5.402, 7.33, 2.134], [5.618, 10.362, 8.565], [8.846, 7.194, 6.089], [3.726, 1.781, 8.042], [1.278, 5.434, 0.247], [9.329, 8.511, 1.073], [1.961, 9.404, 8.766], [2.577, 8.426, 2.616], [5.621, 4.512, 3.956], [0.845, 4.459, 5.004], [4.34, 9.407, 0.764], [8.242, 4.873, 4.902], [6.076, 5.31, 6.377], [6.773, 6.873, 4.267], [0.123, 5.689, 6.813], [9.463, 2.35, 3.986], [1.693, 1.49, 9.587], [2.49, 5.938, 8.425], [1.695, 3.433, 7.721], [4.245, 9.307, 6.845], [8.952, 8.112, 8.693], [5.8, 1.524, 0.866], [6.707, 8.838, 0.026], [4.315, 7.781, 4.487], [6.461, 6.114, 10.337], [7.964, 5.79, 8.218], [8.999, 5.582, 0.208], [10.248, 10.417, 9.743], [7.372, 3.434, 1.743], [1.683, 1.812, 4.266], [3.901, 2.899, 3.326], [3.124, 3.76, 9.81], [3.401, 4.237, 5.664], [10.026, 5.086, 2.96], [6.728, 8.081, 7.391], [6.485, 10.455, 5.999], [6.196, 9.372, 3.56], [8.589, 10.344, 4.229], [9.688, 3.085, 0.234], [4.636, 7.895, 8.94], [6.9, 1.393, 3.73], [3.736, 6.221, 0.218], [8.713, 1.052, 1.779], [7.665, 0.559, 10.037], [2.489, 6.861, 6.018], [3.113, 5.498, 3.424]], "Si": [[2.667, 5.323, 9.941], [4.003, 4.332, 4.183], [6.971, 10.415, 4.508], [3.199, 1.481, 3.902], [1.336, 10.432, 9.78], [5.677, 7.853, 3.636], [8.563, 1.195, 3.358], [3.013, 9.723, 1.718], [8.149, 7.31, 7.546], [6.691, 5.396, 4.938], [5.396, 8.84, 7.854], [2.558, 2.571, 8.815], [7.755, 5.317, 9.785]], "Ta": [[7.988, 2.329, 0.449], [9.895, 5.919, 5.032], [10.387, 4.63, 1.174], [2.542, 7.181, 4.078], [8.785, 9.311, 10.183], [5.215, 7.432, 0.269], [4.995, 0.955, 6.865], [1.899, 5.026, 6.719]], "Ti": [[0.53, 3.129, 3.702], [5.865, 0.021, 10.454]]}}, "run_times": ["a learned potential's quench at 7 K/ps in LAMMPS, 4 melts to a run, 4 runs (399 to 401 atoms): 4,352 to 4,411 s each on 4 vCPUs (AMD EPYC).", "a learned potential's quench of 6 small cells in LAMMPS (79 atoms): 252 s on 4 vCPUs (AMD EPYC).", "r²SCAN relaxation, 6 runs (78 to 83 atoms): 34 to 137 s each on 16 vCPUs (AMD EPYC, Intel Xeon).", "r²SCAN single point, 6 runs (78 to 83 atoms): 6 to 26 s each on 16 vCPUs (AMD EPYC, Intel Xeon).", "HSE06 single point, 6 runs (78 to 83 atoms): 13 to 62 s each on 16 vCPUs (AMD EPYC, Intel Xeon)."]}